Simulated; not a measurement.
{"material": "Pnnm NiSb₂(010) on I4₁/amd SrCu₂O₂(100)", "family": "metals on semiconductors and insulators", "design": {"substrate": "SrCu2O2", "film": "NiSb2", "fit": 1}, "method": "One abrupt interface between two stoichiometric slabs in vacuum, at 0 K, with the film strained to the substrate. Each crystal was relaxed beforehand in r²SCAN+rVV10 in VASP. The learned potential PET-MAD ranked its faces and endings, and with D3 chose the arrangement, and but for a ferromagnet set the film's thinning and inner displacements and each slab's far face, which DFT holds as they are. r²SCAN+rVV10 in our DFT code (PAW, 480 eV, dipole correction) relaxed up to 6 Å on each side of the interface, and the same atoms of each slab alone, for up to three pairs of endings. The values are those of the pair with the highest work of separation less what its two cuts cost in the potential. Band edges are those of the unstrained bulk crystals in HSE06, plus any spin–orbit shift from r²SCAN in VASP, lined up by the atoms' potentials in each slab's middle, and followed to the interface along any field there.", "check_against_measurements": {"summary": "The barriers were compared with published measurements on 249 pairs, whatever face was measured and with a pair's two barriers related by its measured gap, and were 0.45 eV off for electrons and 0.53 for holes (root mean square), with the largest misses on wide gaps. Their differences between two substrates under one metal beat predicting none, though for electrons only narrowly without the gaps of over 5 eV, but those between two metals on one substrate didn't: they were 0.44 eV off against 0.38, though 70% of those measured at 0.2 eV or more had the right sign. The works were compared with those of 62 pairs, mostly from liquid drops on ceramics or glass and then raised by 28% (the median by which the solid metals' calculated surface energies exceed their liquids' measured surface tensions), and were 0.76 J/m² too high on average, most of all on nitrides, SiC and diamond, and their differences were worse than predicting none (1.04 against 0.54 J/m²). The dipole is unchecked. Where two metals' barriers were calculated to differ by 0.65 eV or more, the measured difference was typically a third of that, so a ranking of metals is the calculation's, and may not hold in real contacts. The 25 electron barriers that were calculated at 0.6 eV or less, with 1.5 eV or more for holes, were 0.5 eV too low on average. About a fifth of the library was added after this comparison: most of its magnets, ordered alloys and semimetals, every crystal of over 24 atoms, and those with Pr, Nd or a noble gas. Eleven electron barriers with those metals, seven of them Cr's, were then 0.77 eV off, or 0.43 without Cr on BN, which was 2.2 eV too low. Three more were stopped unfinished.", "properties": {"electron barrier": {"bar": "missed, with an error in a change of substrate of 0.63 eV, against a bar of 0.40 and 1.31 for predicting no change", "least_change_taken_as_resolved": "0.65 eV"}, "hole barrier": {"bar": "missed, with an error in a change of substrate of 0.80 eV, against a bar of 0.40 and 1.71 for predicting no change", "least_change_taken_as_resolved": "0.8 eV"}}, "failed": {"a barrier's change between two metals on one substrate": "an error of 0.44 eV, against a bar of 0.40 and 0.38 for predicting no change", "work of separation": "an error in a change of 1.04 J/m², against a bar of 0.45 and 0.54 for predicting no change"}}, "known_limit": "An outer plane is only partly filled on SrCu₂O₂(100) (which keeps Cu of a plane of Cu₂). Such a face's bare levels may be far from a real surface's, and so may the line-up where the crystals hardly bond. Against measurements of liquid metals on crystals with a gap, this method's works of separation did worse than predicting no change. They are those of ideal, clean faces, and can be many times the measured ones, above all on diamond, SiC and nitrides. Our DFT code often warns that a k-mesh, which is shifted off Γ, lacks the crystal's symmetry. For 107 bulk crystals with that warning, the HSE06 gaps were within 0.1 eV of VASP's. Its effect on the slabs is untested.", "warnings": ["Nothing tests whether the two crystals would react, or whether this interface could be grown. Other faces, endings or oxygen contents can give very different values."], "substrate": {"formula": "SrCu2O2", "space_group": "I4_1/amd", "lattice_lengths_A": [5.418, 5.418, 9.833], "face": "(100)", "cells_in_the_ending": 1, "outer_planes_before_relaxing": "Cu, Sr₂Cu₂O₄ at 1.4 Å, Cu₂ at 2.7 Å", "hse06_gap_eV": 3.09, "spin_orbit_coupling_included": true, "bare_ionisation_energy_eV": 4.73, "bare_electron_affinity_eV": 1.64}, "film": {"formula": "NiSb2", "space_group": "Pnnm", "lattice_lengths_A": [5.172, 6.294, 3.848], "face": "(010)", "cells_in_the_ending": 1, "outer_planes_before_relaxing": "Sb, Ni at 0.9 Å, Sb at 1.8 Å", "bare_work_function_eV": 4.51}, "fit": "5 cells of NiSb₂(010) on 2 of SrCu₂O₂(100), with [100] along [010], in 106.6 Å² and 200 atoms; the film is strained by +4.8% and +2.2% in the plane and −2.5% along its normal", "values": {"electron_barrier_eV": 1.55, "hole_barrier_eV": 1.54, "work_of_separation_J_per_m2": 0.91, "shortest_distance_across_A": 2.19, "interface_dipole_eV": 1.32}, "standard_errors": {}, "definitions": {"electron_barrier_eV": "The substrate's conduction edge less the Fermi level.", "hole_barrier_eV": "The Fermi level less the substrate's valence edge.", "work_of_separation_J_per_m2": "The energy to part the interface into two relaxed slabs, with the film still strained.", "shortest_distance_across_A": "The shortest distance between an atom of the substrate and one of the film.", "interface_dipole_eV": "How far joining raises the film's levels against the substrate's, from where a common vacuum level puts them."}, "search": ["the learned potential PET-MAD, with D3's dispersion, relaxed 32 placings, and has a work of separation of 1.00 J/m² for this one", "SrCu₂O₂ ends, before relaxing and in one cell of its face, in Cu, Sr₂Cu₂O₄ at 1.4 Å, Cu₂ at 2.7 Å", "NiSb₂ ends, before relaxing and in one cell of its face, in Sb, Ni at 0.9 Å, Sb at 1.8 Å"], "other_endings": [], "bonding": "shortest distance across 2.19 Å (Sb–O, the film's atom first); contacts within 1.17 times their covalent radii and 0.7 Å of both atoms' shortest: Sb–O 2.8 per nm² at 2.19–2.32 Å, Ni–Cu 2.8 per nm² at 2.43–2.99 Å, Sb–Cu 6.6 per nm² at 2.57–2.94 Å, Sb–Sr 2.8 per nm² at 3.10–3.83 Å, Ni–Sr 1.9 per nm² at 3.55–3.57 Å", "structure": {"cell_A": [[5.418, 0.0, 0.0], [0.0, 19.665, 0.0], [0.0, 0.0, 43.2]], "symbols": "Cu Sr Sr Cu Cu O O O O Cu Cu Sr Sr Cu Cu O O O O Cu Cu Sr Sr Cu Cu O O O O Cu Cu Sr Sr Cu Cu O O O O Cu Cu Sr Sr Cu Cu O O O O Cu Cu Sr Sr Cu Cu O O O O Cu Cu Sr Sr Cu Cu O O O O Cu Cu Sr Sr Cu Cu O O O O Cu Cu Sr Sr Cu Cu O O O O Cu Cu Sr Sr Cu Cu O O O O Cu Cu Sr Sr Cu Cu O O O O Cu Cu Sr Sr Cu Cu O O O O Cu Cu Sr Sr Cu Cu O O O O Cu Cu Sr Sr Cu Cu O O O O Cu Sb Ni Sb Sb Ni Sb Sb Ni Sb Sb Ni Sb Sb Ni Sb Sb Ni Sb Sb Ni Sb Sb Ni Sb Sb Ni Sb Sb Ni Sb Sb Ni Sb Sb Ni Sb Sb Ni Sb Sb Ni Sb Sb Ni Sb Sb Ni Sb Sb Ni Sb Sb Ni Sb Sb Ni Sb Sb Ni Sb", "substrate_atoms": 140, "positions_from_the_learned_potential_A": [[5.42, 0.55, 6.66], [2.71, 2.34, 7.25], [0.0, 4.89, 7.22], [1.36, 8.48, 7.19], [4.05, 8.47, 7.19], [5.42, 2.39, 7.12], [2.7, 4.7, 7.26], [2.71, 19.53, 7.37], [5.42, 7.28, 7.36], [2.71, 5.97, 8.54], [0.0, 1.54, 8.83], [5.42, 7.35, 9.91], [2.71, 19.59, 9.94], [4.06, 3.64, 9.91], [1.36, 3.64, 9.91], [2.71, 7.28, 9.86], [5.42, 9.86, 9.96], [0.0, 4.89, 9.95], [2.71, 2.39, 9.92], [0.0, 1.19, 11.35], [2.71, 6.1, 11.26], [2.71, 2.46, 12.65], [5.42, 4.92, 12.65], [1.35, 8.6, 12.65], [4.06, 8.6, 12.65], [0.0, 2.47, 12.65], [2.71, 4.9, 12.65], [2.71, 0.01, 12.65], [5.42, 7.36, 12.65], [2.71, 6.15, 14.01], [0.0, 1.23, 14.01], [0.0, 7.37, 15.36], [2.71, 0.0, 15.36], [4.06, 3.69, 15.36], [1.35, 3.69, 15.36], [2.71, 7.39, 15.36], [5.42, 9.82, 15.36], [0.0, 4.93, 15.36], [2.71, 2.44, 15.36], [0.0, 1.23, 16.72], [2.71, 6.15, 16.72], [2.71, 2.46, 18.07], [0.0, 4.92, 18.07], [1.35, 8.6, 18.07], [4.06, 8.6, 18.07], [0.0, 2.47, 18.07], [2.71, 4.9, 18.07], [2.71, 0.01, 18.07], [5.42, 7.36, 18.07], [2.71, 6.08, 19.49], [0.01, 1.23, 19.42], [0.01, 7.37, 20.81], [2.72, 19.58, 20.69], [4.08, 3.75, 20.72], [1.39, 3.75, 20.73], [2.7, 7.32, 20.83], [5.4, 9.85, 20.81], [0.03, 4.95, 20.8], [2.74, 2.49, 20.63], [0.04, 1.14, 22.17], [2.76, 6.22, 22.31], [2.78, 2.49, 23.15], [0.08, 4.94, 23.7], [1.33, 8.48, 23.7], [4.06, 8.54, 23.49], [0.06, 2.46, 23.44], [2.82, 5.06, 23.75], [2.74, 0.11, 23.1], [5.39, 7.3, 23.32], [0.28, 1.24, 24.93], [5.42, 10.38, 6.66], [2.71, 12.17, 7.25], [0.0, 14.72, 7.22], [1.36, 18.31, 7.19], [4.05, 18.31, 7.19], [5.42, 12.22, 7.12], [2.7, 14.53, 7.26], [2.71, 9.7, 7.37], [5.42, 17.12, 7.36], [2.71, 15.8, 8.54], [0.0, 11.37, 8.83], [5.42, 17.18, 9.91], [2.71, 9.76, 9.94], [4.06, 13.48, 9.91], [1.36, 13.48, 9.91], [2.71, 17.11, 9.86], [5.42, 0.03, 9.96], [0.0, 14.72, 9.95], [2.71, 12.22, 9.92], [0.0, 11.02, 11.35], [2.71, 15.93, 11.26], [2.71, 12.29, 12.65], [5.42, 14.75, 12.65], [1.35, 18.44, 12.65], [4.06, 18.44, 12.65], [0.0, 12.3, 12.65], [2.71, 14.74, 12.65], [2.71, 9.85, 12.65], [5.42, 17.19, 12.65], [2.71, 15.98, 14.01], [0.0, 11.06, 14.01], [0.0, 17.21, 15.36], [2.71, 9.83, 15.36], [4.06, 13.52, 15.36], [1.35, 13.52, 15.36], [2.71, 17.22, 15.36], [5.42, 19.65, 15.36], [0.0, 14.76, 15.36], [2.71, 12.28, 15.36], [0.0, 11.06, 16.72], [2.71, 15.98, 16.72], [2.71, 12.29, 18.07], [0.0, 14.75, 18.07], [1.35, 18.44, 18.07], [4.06, 18.44, 18.07], [0.0, 12.3, 18.07], [2.71, 14.74, 18.07], [2.71, 9.85, 18.07], [5.42, 17.19, 18.07], [2.71, 15.87, 19.53], [5.41, 11.08, 19.44], [0.01, 17.18, 20.84], [2.69, 9.78, 20.75], [4.04, 13.54, 20.81], [1.34, 13.56, 20.79], [2.71, 17.07, 20.92], [0.02, 19.64, 20.75], [5.39, 14.76, 20.88], [2.68, 12.29, 20.71], [5.32, 11.07, 22.18], [2.71, 15.86, 22.32], [2.58, 12.22, 23.28], [5.4, 14.9, 23.71], [1.33, 18.64, 23.56], [4.07, 18.54, 23.53], [5.25, 12.33, 23.5], [2.73, 14.62, 23.71], [2.67, 9.75, 23.33], [0.02, 17.33, 23.34], [5.17, 11.33, 25.12], [5.35, 8.05, 36.54], [4.13, 10.02, 35.56], [2.53, 8.06, 35.09], [0.04, 10.03, 33.49], [1.52, 8.06, 32.7], [3.01, 10.03, 31.89], [0.33, 8.08, 30.44], [4.24, 10.04, 29.6], [2.74, 8.06, 28.79], [0.09, 10.01, 27.3], [1.54, 8.03, 26.54], [2.86, 10.02, 25.76], [5.35, 11.99, 36.54], [4.13, 13.95, 35.56], [2.53, 11.99, 35.09], [0.04, 13.96, 33.49], [1.52, 12.0, 32.7], [3.01, 13.96, 31.89], [0.32, 12.0, 30.45], [4.22, 13.96, 29.64], [2.74, 12.0, 28.82], [5.38, 13.98, 27.34], [1.57, 12.06, 26.61], [2.77, 14.21, 25.88], [5.35, 15.92, 36.54], [4.13, 17.89, 35.56], [2.53, 15.92, 35.09], [0.04, 17.9, 33.49], [1.52, 15.93, 32.7], [3.01, 17.9, 31.89], [0.29, 15.93, 30.49], [4.23, 17.89, 29.68], [2.72, 15.95, 28.93], [5.24, 17.89, 27.32], [1.41, 15.99, 26.82], [2.68, 17.91, 25.82], [5.35, 0.19, 36.54], [4.13, 2.15, 35.56], [2.53, 0.19, 35.09], [0.04, 2.16, 33.49], [1.52, 0.2, 32.7], [3.01, 2.16, 31.89], [0.28, 0.18, 30.51], [4.23, 2.15, 29.72], [2.72, 0.17, 28.94], [5.38, 2.17, 27.46], [1.38, 0.15, 26.83], [2.79, 2.08, 26.2], [5.35, 4.12, 36.54], [4.13, 6.09, 35.56], [2.53, 4.12, 35.09], [0.04, 6.1, 33.49], [1.52, 4.13, 32.7], [3.01, 6.1, 31.89], [0.29, 4.15, 30.5], [4.24, 6.12, 29.62], [2.75, 4.15, 28.96], [5.39, 6.1, 27.28], [1.47, 4.11, 26.84], [2.79, 5.92, 25.75]], "relaxed_positions_A": [[5.42, 0.55, 6.66], [2.71, 2.34, 7.25], [0.0, 4.89, 7.22], [1.36, 8.48, 7.19], [4.05, 8.47, 7.19], [5.42, 2.39, 7.12], [2.7, 4.7, 7.26], [2.71, 19.53, 7.37], [5.42, 7.28, 7.36], [2.71, 5.97, 8.54], [0.0, 1.54, 8.83], [5.42, 7.35, 9.91], [2.71, 19.59, 9.94], [4.06, 3.64, 9.91], [1.36, 3.64, 9.91], [2.71, 7.28, 9.86], [5.42, 9.86, 9.96], [0.0, 4.89, 9.95], [2.71, 2.39, 9.92], [0.0, 1.19, 11.35], [2.71, 6.1, 11.26], [2.71, 2.46, 12.65], [5.42, 4.92, 12.65], [1.35, 8.6, 12.65], [4.06, 8.6, 12.65], [0.0, 2.47, 12.65], [2.71, 4.9, 12.65], [2.71, 0.01, 12.65], [5.42, 7.36, 12.65], [2.71, 6.15, 14.01], [0.0, 1.23, 14.01], [0.0, 7.37, 15.36], [2.71, 0.0, 15.36], [4.06, 3.69, 15.36], [1.35, 3.69, 15.36], [2.71, 7.39, 15.36], [5.42, 9.82, 15.36], [0.0, 4.93, 15.36], [2.71, 2.44, 15.36], [0.0, 1.23, 16.72], [2.71, 6.15, 16.72], [2.71, 2.46, 18.07], [0.0, 4.92, 18.07], [1.35, 8.6, 18.07], [4.06, 8.6, 18.07], [0.0, 2.47, 18.07], [2.71, 4.9, 18.07], [2.71, 0.01, 18.07], [5.42, 7.36, 18.07], [2.71, 6.08, 19.48], [0.01, 1.23, 19.42], [0.01, 7.36, 20.79], [2.72, 19.58, 20.68], [4.09, 3.73, 20.71], [1.38, 3.71, 20.72], [2.7, 7.33, 20.82], [5.41, 9.86, 20.82], [0.03, 4.93, 20.83], [2.74, 2.48, 20.61], [0.04, 1.14, 22.16], [2.76, 6.26, 22.33], [2.81, 2.51, 23.12], [0.09, 4.93, 23.67], [1.3, 8.45, 23.62], [4.03, 8.51, 23.49], [0.02, 2.46, 23.43], [2.84, 5.09, 23.76], [2.74, 0.12, 23.1], [5.35, 7.29, 23.27], [0.33, 1.23, 24.89], [5.42, 10.38, 6.66], [2.71, 12.17, 7.25], [0.0, 14.72, 7.22], [1.36, 18.31, 7.19], [4.05, 18.31, 7.19], [5.42, 12.22, 7.12], [2.7, 14.53, 7.26], [2.71, 9.7, 7.37], [5.42, 17.12, 7.36], [2.71, 15.8, 8.54], [0.0, 11.37, 8.83], [5.42, 17.18, 9.91], [2.71, 9.76, 9.94], [4.06, 13.48, 9.91], [1.36, 13.48, 9.91], [2.71, 17.11, 9.86], [5.42, 0.03, 9.96], [0.0, 14.72, 9.95], [2.71, 12.22, 9.92], [0.0, 11.02, 11.35], [2.71, 15.93, 11.26], [2.71, 12.29, 12.65], [5.42, 14.75, 12.65], [1.35, 18.44, 12.65], [4.06, 18.44, 12.65], [0.0, 12.3, 12.65], [2.71, 14.74, 12.65], [2.71, 9.85, 12.65], [5.42, 17.19, 12.65], [2.71, 15.98, 14.01], [0.0, 11.06, 14.01], [0.0, 17.21, 15.36], [2.71, 9.83, 15.36], [4.06, 13.52, 15.36], [1.35, 13.52, 15.36], [2.71, 17.22, 15.36], [5.42, 19.65, 15.36], [0.0, 14.76, 15.36], [2.71, 12.28, 15.36], [0.0, 11.06, 16.72], [2.71, 15.98, 16.72], [2.71, 12.29, 18.07], [0.0, 14.75, 18.07], [1.35, 18.44, 18.07], [4.06, 18.44, 18.07], [0.0, 12.3, 18.07], [2.71, 14.74, 18.07], [2.71, 9.85, 18.07], [5.42, 17.19, 18.07], [2.71, 15.87, 19.52], [5.41, 11.09, 19.45], [0.01, 17.18, 20.85], [2.68, 9.78, 20.76], [4.04, 13.53, 20.82], [1.34, 13.55, 20.8], [2.71, 17.06, 20.92], [0.02, 19.63, 20.74], [5.4, 14.75, 20.92], [2.68, 12.28, 20.7], [5.31, 11.08, 22.19], [2.72, 15.87, 22.34], [2.57, 12.24, 23.28], [5.41, 14.93, 23.72], [1.31, 18.67, 23.54], [4.06, 18.57, 23.54], [5.2, 12.33, 23.52], [2.75, 14.62, 23.71], [2.64, 9.75, 23.42], [0.0, 17.35, 23.34], [5.15, 11.39, 25.18], [5.36, 8.06, 36.56], [4.13, 10.02, 35.58], [2.53, 8.06, 35.12], [0.04, 10.03, 33.51], [1.52, 8.07, 32.72], [3.01, 10.03, 31.92], [0.35, 8.08, 30.46], [4.26, 10.04, 29.62], [2.78, 8.05, 28.81], [0.13, 10.03, 27.33], [1.58, 8.06, 26.58], [2.85, 10.03, 25.72], [5.36, 11.99, 36.56], [4.13, 13.96, 35.58], [2.53, 11.99, 35.12], [0.04, 13.97, 33.51], [1.52, 12.0, 32.72], [3.01, 13.97, 31.92], [0.35, 12.0, 30.46], [4.24, 13.96, 29.67], [2.77, 12.0, 28.81], [5.4, 13.97, 27.35], [1.58, 12.05, 26.6], [2.74, 14.22, 25.9], [5.36, 15.92, 36.56], [4.13, 17.89, 35.58], [2.53, 15.92, 35.12], [0.04, 17.9, 33.51], [1.52, 15.93, 32.72], [3.01, 17.9, 31.92], [0.32, 15.93, 30.5], [4.24, 17.89, 29.71], [2.75, 15.95, 28.92], [5.23, 17.88, 27.32], [1.39, 15.99, 26.83], [2.62, 17.92, 25.82], [5.36, 0.19, 36.56], [4.13, 2.16, 35.58], [2.53, 0.19, 35.12], [0.04, 2.17, 33.51], [1.52, 0.2, 32.72], [3.01, 2.17, 31.92], [0.32, 0.18, 30.51], [4.25, 2.16, 29.74], [2.75, 0.17, 28.93], [5.32, 2.21, 27.42], [1.34, 0.16, 26.84], [2.68, 2.11, 26.19], [5.36, 4.12, 36.56], [4.13, 6.09, 35.58], [2.53, 4.13, 35.12], [0.04, 6.1, 33.51], [1.52, 4.13, 32.72], [3.01, 6.1, 31.92], [0.32, 4.15, 30.5], [4.27, 6.13, 29.67], [2.78, 4.17, 28.96], [5.41, 6.17, 27.3], [1.44, 4.15, 26.86], [2.75, 5.95, 25.77]], "largest_force_eV_per_A": 0.048}, "run_times": ["structure search with the learned potential PET-MAD and D3 (200 atoms): 396 s on 16 vCPUs (AMD EPYC).", "r²SCAN+rVV10 potentials and edges of a bulk crystal in our DFT code (10 atoms): 8 s on 16 vCPUs (Intel Xeon).", "HSE06 band edges of a bulk crystal in our DFT code (10 atoms): 11 s on 16 vCPUs (AMD EPYC).", "r²SCAN+rVV10 relaxation of a slab in our DFT code, 3 runs (60 to 200 atoms): 114 to 1,217 s each on 16 vCPUs (AMD EPYC, Intel Xeon).", "r²SCAN+rVV10 single point of a slab in our DFT code (200 atoms): 331 s on 60 vCPUs (AMD EPYC).", "r²SCAN+rVV10 single point of a slab in our DFT code, 2 runs (60 to 140 atoms): 57 to 283 s each on 16 vCPUs (AMD EPYC)."]}